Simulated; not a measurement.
{"formula": "RaBe2P2", "space_group": "I4/mmm", "property": "Bader charges", "method": {"name": "r²SCAN, with Bader's analysis of the density", "program": "our DFT code", "known_error": "In our tests on over 100 crystals, our DFT code's and VASP's mean charges of an element differed by 0.01 e in the median, and by about 0.3 e at most, in perchlorates, where our DFT code's match a calculation with all the electrons."}, "notes": ["A Bader charge is not an oxidation state: in a salt it's usually smaller, and in an alloy it also counts how the atoms share the space.", "Our own script averages the atoms' charges, and gives any maximum of the density on a bond between two like atoms of a non-metal or metalloid to those atoms.", "The values leave out spin–orbit coupling.", "The remaining notes are on the crystal's structure and ground state.", "Nearly all the compounds of Ra from which the hull is built are copies of like elements' compounds, so a missing competing phase is likelier than usual."], "structure": {"cell": {"a": 3.796, "c": 13.127}, "sites": [["Ra", "2a", 0, 0, 0], ["Be", "4d", 0, 0.5, 0.25], ["P", "4e", 0, 0, 0.3432]], "relaxed_in": "r²SCAN", "starting_structure": "a guess, made by putting other elements into another crystal's structure, with its cell estimated from like compounds, by learned potentials and a fit to DFT's volumes"}, "values": {"mean_charges_e": {"Ra": 1.4, "Be": 1.61, "P": -2.31}, "mean_basin_volumes_Å3": {"Ra": 27.7, "Be": 2.4, "P": 31.0}}, "ground_state": {"method": "r²SCAN", "program": "our DFT code", "energy_above_hull_meV_per_atom": 0, "magnetic_order": "none"}, "notes_on_the_results": {"notes": ["The remaining notes are on the crystal's structure and ground state.", "At its size, the gap in r²SCAN is typically 20 to 40% too narrow, by our tests, and can be under half the real one."]}, "run_times": {"this_property": ["Our DFT code, r²SCAN single point with Bader charges (5 atoms, 400 k-points): 13 s on 4 vCPUs (Intel Xeon)."]}}